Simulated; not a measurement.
{"formula": "Cs4UO5", "space_group": "I4/m", "property": "Bader charges", "method": {"name": "r²SCAN, with Bader's analysis of the density", "program": "our DFT code", "known_error": "In our tests on over 100 crystals, our DFT code's and VASP's mean charges of an element differed by 0.01 e in the median, and by about 0.3 e at most, in perchlorates, where our DFT code's match a calculation with all the electrons."}, "notes": ["Sites are numbered by element in the order of the structure's list, and are given only where an element's atoms differ by 0.05 e or more.", "A Bader charge is not an oxidation state: in a salt it's usually smaller, and in an alloy it also counts how the atoms share the space.", "Our own script averages the atoms' charges, and gives any maximum of the density on a bond between two like atoms of a non-metal or metalloid to those atoms.", "The values leave out spin–orbit coupling.", "The remaining notes are on the crystal's structure and ground state.", "Where empty 5f levels set the gap, that in r²SCAN can be far narrower than a hybrid functional's, and we haven't tested it against measurement.", "With spin–orbit coupling a gap in r²SCAN is usually too narrow, so it needn't be nearer the real one than the gap without."], "structure": {"cell": {"a": 9.639, "c": 5.095}, "sites": [["Cs", "8h", 0.1938, 0.3899, 0], ["U", "2a", 0, 0, 0], ["O", "2b", 0, 0, 0.5], ["O", "8h", 0.0716, 0.8051, 0]], "relaxed_in": "r²SCAN", "starting_structure": "a guess, made by putting other elements into another crystal's structure, and relaxing or resizing it with learned potentials"}, "values": {"mean_charges_e": {"Cs": 0.82, "U": 2.9, "O": -1.23}, "charges_of_unlike_sites_e": {"O1": -1.33, "O2": -1.21}, "mean_basin_volumes_Å3": {"Cs": 34.5, "U": 15.6, "O": 16.7}}, "ground_state": {"method": "r²SCAN", "program": "our DFT code", "energy_above_hull_meV_per_atom": 81, "magnetic_order": "none"}, "notes_on_the_results": {"notes": ["The remaining notes are on the crystal's structure and ground state.", "The crystal lies 81 meV per atom above another structure of this formula, one from our own calculations in space group I4/m too but with its atoms arranged differently."]}, "run_times": {"this_property": ["Our DFT code, r²SCAN single point with Bader charges (10 atoms, 160 k-points): 30 s on 4 vCPUs (Intel Xeon)."]}}